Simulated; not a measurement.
{"property": "energy of a planar fault", "host": "Ru", "host_structure": "hcp", "fault": "coherent twin boundary on (1 0 -1 1)", "series": ["The coherent twin boundary on (1 0 -1 1) in hcp crystals", "Planar faults in hcp Ru"], "definition": "The energy is the excess over the perfect crystal, for each unit of the fault's area. The crystal is mirrored across the boundary.", "method": "r²SCAN, with plane waves and PAW, in a periodic cell of 36 atoms with no vacuum, and two boundaries in its 37 Å. The learned potential PET-MAD relaxed 28 shaken starts, of which 24 covered the two sides' translations, and 4 in cells doubled in the plane. r²SCAN relaxed the ideal structure, the potential's lowest and a shake of the best, with the atoms and the cell's third vector free. No atom was added or removed. The plane waves faded out smoothly about a cutoff of 450 eV, with Gaussian smearing of 0.2 eV, and energies are taken to zero width. It was relaxed on 15×8×1 (generalised) k-points, and its energy is on 30×16×3 (generalised). The DFT code's search for lower electronic states ran on each final structure, on the coarser mesh, and included magnetic ones. PBEsol, RPBE and LDA repeated it as single points on r²SCAN's structures, at 360, 360 and 360 eV. The structures were scaled by 0.996 for PBEsol, 1.011 for RPBE and 0.990 for LDA, which brings the pure host to that functional's own volume. There is no spin–orbit coupling, and no vibration or temperature. Neighbours are listed out to 3.22 Å, or to 1.22 times the nearest one's distance if that is more.", "known_errors": "Boundaries of this sort haven't been checked against measurements. Cells half as long again moved 14 faults' energies by 1.2 mJ/m² (0.5%) on average, and at most by 9 (2.5%). A search with about three times the starts changed none of 19 boundaries drawn at random. A metal's expansion is an estimate, corrected by the finer mesh's stress and a guessed stiffness, and can differ by 0.05 Å from its relaxed structure's.", "fault_energy_mJ_per_m2": {"r2SCAN": 589, "PBEsol": 617, "RPBE": 533, "LDA": 640}, "agreement": "The methods agree on the sign. They span 107, or 18% of their mean size.", "at_the_fault_r2SCAN": {"energy_for_each_cell_of_the_plane_meV": 483.4, "area_of_that_cell_ang2": 13.15, "on_the_coarser_mesh_mJ_per_m2": 590, "expansion_along_the_normal_ang": 0.06, "nearest_inequivalent_atoms": [{"element": "Ru", "height_ang": -4.3, "neighbours_ang": "1 Ru at 2.635, 4 Ru at 2.644, 3 Ru at 2.678, 2 Ru at 2.704, 2 Ru at 2.718", "bader_charge_e": 0.0}, {"element": "Ru", "height_ang": -3.98, "neighbours_ang": "4 Ru at 2.634, 2 Ru at 2.642, 2 Ru at 2.697, 2 Ru at 2.704, 2 Ru at 2.716", "bader_charge_e": -0.01}, {"element": "Ru", "height_ang": -2.28, "neighbours_ang": "1 Ru at 2.526, 1 Ru at 2.606, 2 Ru at 2.634, 2 Ru at 2.679, 2 Ru at 2.685, 2 Ru at 2.704, 2 Ru at 2.886", "bader_charge_e": 0.01}, {"element": "Ru", "height_ang": -1.89, "neighbours_ang": "3 Ru at 2.609, 1 Ru at 2.675, 2 Ru at 2.685, 2 Ru at 2.704, 2 Ru at 2.716, 2 Ru at 2.726", "bader_charge_e": -0.01}, {"element": "Ru", "height_ang": 0.0, "neighbours_ang": "2 Ru at 2.526, 4 Ru at 2.610, 2 Ru at 2.617, 1 Ru at 2.623, 2 Ru at 2.704", "bader_charge_e": 0.0}, {"element": "Ru", "height_ang": 0.0, "neighbours_ang": "2 Ru at 2.617, 1 Ru at 2.623, 2 Ru at 2.704, 4 Ru at 2.726, 4 Ru at 2.886", "bader_charge_e": 0.0}]}, "starts_on_the_coarser_mesh_r2SCAN": [{"start": "the ideal structure", "atoms": 36, "energy_mJ_per_m2": 590, "sideways_move_from_the_ideal_ang": 0.0, "ended": "as the one given"}, {"start": "the potential's lowest", "atoms": 36, "energy_mJ_per_m2": 589, "sideways_move_from_the_ideal_ang": 2.25}, {"start": "a shake of the best", "atoms": 36, "energy_mJ_per_m2": 590, "sideways_move_from_the_ideal_ang": 0.0}], "perfect_crystal_r2SCAN": {"space_group": "P6_3/mmc (194)", "unstrained_cell_to_which_the_indices_refer": {"a_ang": 2.704, "b_ang": 2.704, "c_ang": 4.263, "alpha": 90.0, "beta": 90.0, "gamma": 120.0}, "bulk_modulus_at_fixed_shape_and_sites_GPa": 338, "atoms": [{"element": "Ru", "neighbours_ang": "6 Ru at 2.642, 6 Ru at 2.704", "bader_charge_e": 0.0}]}, "structure_r2SCAN": {"space_group": "Cmcm (63)", "cell_ang": [[2.704, 0.0, 0.0], [1.352, 4.864, 0.0], [0.0, 0.0, 37.078]], "atoms_ang": ["Ru 1.352 0.216 0.805", "Ru 2.704 2.462 1.144", "Ru 1.352 3.956 2.853", "Ru 1.352 1.335 3.199", "Ru 2.704 2.821 4.920", "Ru 2.704 0.205 5.240", "Ru 1.352 1.695 6.940", "Ru 2.704 3.982 7.330", "Ru 1.352 2.788 9.217", "Ru 2.704 0.547 9.217", "Ru 2.704 3.982 11.103", "Ru 1.352 1.695 11.494", "Ru 2.704 0.205 13.193", "Ru 2.704 2.821 13.513", "Ru 1.352 1.335 15.235", "Ru 1.352 3.956 15.580", "Ru 2.704 2.462 17.289", "Ru 1.352 0.216 17.629", "Ru 1.352 3.589 19.343", "Ru 2.704 1.344 19.683", "Ru 2.704 4.713 21.392", "Ru 1.352 2.470 21.738", "Ru 2.704 0.984 23.459", "Ru 2.704 3.600 23.779", "Ru 1.352 2.111 25.479", "Ru 1.352 4.688 25.869", "Ru 2.704 3.258 27.756", "Ru 1.352 1.018 27.756", "Ru 1.352 4.688 29.642", "Ru 1.352 2.111 30.032", "Ru 2.704 3.600 31.732", "Ru 2.704 0.984 32.052", "Ru 1.352 2.470 33.774", "Ru 2.704 4.713 34.119", "Ru 2.704 1.344 35.828", "Ru 1.352 3.589 36.168"]}, "run_times": ["r²SCAN relaxation of the perfect crystal, in the DFT code (2 atoms): 19 s on 8 vCPUs (AMD EPYC).", "a search of a boundary's structures on the learned potential PET-MAD (36 atoms): 39 s on 16 vCPUs (Intel Xeon).", "r²SCAN relaxation of a fault, with single points of it and of the perfect crystal, in the DFT code (36 atoms): 875 s on 16 vCPUs (AMD EPYC).", "PBEsol search for the perfect crystal's volume, in the DFT code (2 atoms): 7 s on 8 vCPUs (AMD EPYC).", "PBEsol single points on r²SCAN's structures, in the DFT code (36 atoms): 270 s on 16 vCPUs (AMD EPYC).", "RPBE search for the perfect crystal's volume, in the DFT code (2 atoms): 9 s on 8 vCPUs (AMD EPYC).", "RPBE single points on r²SCAN's structures, in the DFT code (36 atoms): 361 s on 16 vCPUs (AMD EPYC).", "LDA search for the perfect crystal's volume, in the DFT code (2 atoms): 7 s on 8 vCPUs (AMD EPYC).", "LDA single points on r²SCAN's structures, in the DFT code (36 atoms): 311 s on 16 vCPUs (AMD EPYC)."]}